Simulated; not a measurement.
{"formula": "V5RhGe2", "space_group": "P-4m2", "property": "orbital make-up of the electronic states", "method": {"name": "r²SCAN, with Löwdin's projections of the states", "program": "our DFT code", "known_error": "In our tests on 61 crystals, our DFT code and VASP agreed within 0.05 eV on a centre and 1 point on a share nine times in ten, but another choice of orbitals often changes a share by 10 to 60% of itself, and typically moves a centre by 0.1 eV, or by 0.3 for an early metal's d and 0.7 for a metal's p."}, "notes": ["Our DFT code projects the states on free atoms' orbitals, made orthogonal by Löwdin's method, and our own script averages over energy, so counts and shares are approximate.", "A shell's centre is the mean energy of the middle 80% of its filled states, over all its element's atoms, and its marks are the means around their 10% and 90% points. Its count includes its share of the bonds, so a formally empty shell has one too.", "Energies are from the Fermi level, and states are counted down to −12 eV, or −17 for V 3d, Ge 4s and Ge 4p. A shell may have gaps between its marks, so its centre is a mean and needn't be a level. Weight in a distant band can pull a mark far out, and the centre too.", "Densities of states are of both spins, and are converged to about 5%, except beside narrow peaks and in dips. Those at the Fermi level are averaged over about 0.1 eV, so beside a steep edge they take in its tail.", "The rest of the states lies in shells that aren't named, such as most elements' outer s, or in no orbital, as between the atoms. Most metals' empty p shells aren't projected on, so their neighbours' counts and shares take in part of that weight."], "values": {"filled_shells": {"V 3d": {"electrons_per_atom": 4.0, "centre_eV": -1.91, "lower_mark_eV": -4.5, "upper_mark_eV": -0.5}, "Rh 4d": {"electrons_per_atom": 8.2, "centre_eV": -3.93, "lower_mark_eV": -5.5, "upper_mark_eV": -1.9}, "Ge 4s": {"electrons_per_atom": 1.3, "centre_eV": -10.11, "lower_mark_eV": -10.9, "upper_mark_eV": -6.9}, "Ge 4p": {"electrons_per_atom": 3.2, "centre_eV": -4.15, "lower_mark_eV": -6.0, "upper_mark_eV": -1.7}}, "states_at_the_fermi_level_per_eV_per_atom": 0.76, "mean_states_per_eV_per_atom_in_ranges_from_the_fermi_level": {"−1.5 to 0 eV": 0.9, "−0.3 to 0 eV": 0.64, "0 to 0.3 eV": 0.73, "0 to 1.5 eV": 0.95}, "shares_at_the_fermi_level_percent": {"V 3d": 84, "Rh 4d": 8, "Ge 4p": 3, "the rest": 5}, "states_at_the_fermi_level_per_eV_per_atom_of_its_element": {"V 3d": 1.01, "Rh 4d": 0.47, "Ge 4s": 0.011, "Ge 4p": 0.1}}, "structure": {"cell": {"a": 4.707, "c": 4.781}, "sites": [["V", "1a", 0, 0, 0], ["V", "4k", 0.2517, 0.5, 0.2464], ["Rh", "1d", 0, 0, 0.5], ["Ge", "2g", 0, 0.5, 0.7565]], "relaxed_in": "r²SCAN", "starting_structure": "a guess, made by putting other elements into another crystal's structure, and relaxing or resizing it with learned potentials"}, "ground_state": {"method": "r²SCAN", "program": "our DFT code", "energy_above_hull_meV_per_atom": 0, "magnetic_order": "none"}, "notes_on_the_results": {"notes": ["Within 1.5 eV of the Fermi level the density of states, per eV and atom and averaged over about 0.1 eV, is highest (1.52) at the upper end of that range. Within 1.5 eV of the Fermi level it is lowest (0.39) at −0.45 eV."]}, "run_times": {"this_property": ["Our DFT code, r²SCAN single point with density of states (8 atoms, 8×8×8 k-mesh, 14×14×14 k-mesh for the density of states): 25 s on 16 vCPUs (AMD EPYC)."]}}